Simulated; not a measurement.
{"material": "Pmc2₁ ScAlN₂(100) [wurtzite (11-20)] on C2/m Sb₂AsS₂(20-1)", "family": "junctions of semiconductors and insulators", "design": {"substrate": "Sb2AsS2", "film": "ScAlN2", "fit": 1}, "method": "One abrupt interface between two stoichiometric slabs in vacuum, at 0 K, with the film strained to the substrate. Indices are on the axes of each space group's standard setting. Each crystal was relaxed beforehand in r²SCAN+rVV10 in VASP. The learned potential PET-MAD ranked its faces and endings, and with D3 chose the arrangement, and but for magnetic metals and some other magnets set the film's thinning and inner displacements and each slab's far face, which DFT holds as they are. r²SCAN+rVV10 in our DFT code (PAW, 480 eV, dipole correction) relaxed up to 6 Å on each side of the interface, and the same atoms of each slab alone, for up to three pairs of endings. The values are those of the pair with the highest work of separation less the cost of its two cuts, which is the potential's less what the bare slabs gain in DFT. Band edges are those of the unstrained bulk crystals in HSE06, plus any spin–orbit shift from r²SCAN in VASP, lined up by the atoms' potentials in each slab's middle, and followed to the interface along any field there.", "check_against_measurements": {"summary": "The valence offsets were compared with published measurements on 103 pairs, whatever face was measured, and the conduction offsets on 40, many of them derived from measured gaps. They were 0.91 and 0.93 eV off (root mean square). Half of the valence offsets were within 0.38 eV, but 19 missed by over 1 eV, and the worst by 3.9 eV. Sorted afterwards, those with a face that is said to be made neutral by a partly filled plane, or with a warning of a field, did no better than predicting no change, and those with a gap of over 6 eV were about 1.2 eV off. The work and the dipole are unchecked. About a fifth of the library was added after this comparison: most of its magnets, ordered alloys and semimetals, every crystal of over 24 atoms, and those with Pr, Nd or a noble gas.", "properties": {"valence offset": {"bar": "missed, with a mean error in a change of 0.92 eV, against a bar of 0.35 and 1.76 for predicting no change", "least_change_taken_as_resolved": "0.95 eV"}, "conduction offset": {"bar": "missed, with a mean error in a change of 0.70 eV, against a bar of 0.35 and 1.42 for predicting no change", "least_change_taken_as_resolved": "0.95 eV"}}}, "known_limit": "Our DFT code often warns that a k-mesh, which is shifted off Γ, lacks the crystal's symmetry. For 107 bulk crystals with that warning, the HSE06 gaps were within 0.1 eV of VASP's. Its effect on the slabs is untested.", "warnings": ["Under this face, ScAlN₂'s ordered cell has planes with unlike shares of Sc and Al, where a random alloy's are alike. So its bare levels and the values belong to this ordering and ending, and needn't be the alloy's.", "ScAlN₂ is a small ordered cell, which stands for a crystal whose mixed atoms are usually disordered. Its gap and band edges may differ from a random one's by a few tenths of an eV.", "Nothing tests how far the two crystals would react in time, or whether this interface could be grown. Other faces, endings or oxygen contents can give very different values."], "caution": "Some of these results are doubtful; see the notes after them.", "substrate": {"formula": "Sb2AsS2", "space_group": "C2/m", "lattice_lengths_A": [10.871, 3.943, 12.561], "face": "(20-1)", "cells_in_the_ending": 1, "outer_planes_before_relaxing": "Sb₂AsS, S at 0.5 Å, SbAsS₂ at 2.6 Å, Sb at 2.9 Å", "on_the_relaxed_bare_face": "each element's outermost atom lies at a depth of 0.0 Å for Sb, 0.2 Å for S and 0.2 Å for As", "hse06_gap_eV": 0.61, "r2scan_rvv10_gap_without_spin_orbit_coupling_eV": 0.35, "spin_orbit_coupling_included": true, "bare_ionisation_energy_eV": 4.52, "bare_electron_affinity_eV": 3.92}, "film": {"formula": "ScAlN2", "space_group": "Pmc2_1", "lattice_lengths_A": [3.322, 5.916, 4.934], "face": "(100)", "cells_in_the_ending": 1, "outer_planes_before_relaxing": "Sc₂N₂, Al₂N₂ at 1.7 Å", "on_the_relaxed_bare_face": "each element's outermost atom lies at a depth of 0.0 Å for Sc, 0.1 Å for N and 1.6 Å for Al", "note": "The lattice lengths are the unstrained crystal's, and the bare levels the strained film's.", "hse06_gap_eV": 4.21, "r2scan_rvv10_gap_without_spin_orbit_coupling_eV": 3.37, "spin_orbit_coupling_included": false, "bare_ionisation_energy_eV": 3.93, "bare_electron_affinity_eV": -0.28}, "fit": "3 cells of ScAlN₂(100) on 2 of Sb₂AsS₂(20-1), with [01-1] along [010], in 90.2 Å² and 244 atoms; the film is strained by +2.6% and +0.4% in the plane and −1.1% along its normal", "values": {"valence_offset_eV": -1.04, "conduction_offset_eV": 2.56, "work_of_separation_J_per_m2": 1.02, "shortest_distance_across_A": 2.12, "interface_dipole_eV": -1.64, "alignment": "straddling (type I), with the lower conduction edge in Sb₂AsS₂ and the higher valence edge in Sb₂AsS₂"}, "standard_errors": {}, "definitions": {"valence_offset_eV": "The film's valence edge less the substrate's.", "conduction_offset_eV": "The film's conduction edge less the substrate's.", "work_of_separation_J_per_m2": "The energy to part the interface into two relaxed slabs, with the film still strained.", "shortest_distance_across_A": "The shortest distance between an atom of the substrate and one of the film.", "interface_dipole_eV": "How far joining raises the film's levels against the substrate's, from where a common vacuum level puts them."}, "search": ["the learned potential PET-MAD, with D3's dispersion, relaxed 32 placings of 2 pairs of endings, and has a work of separation of 1.09 J/m² for this one", "Sb₂AsS₂ ends, before relaxing and in one cell of its face, in Sb₂AsS, S at 0.5 Å, SbAsS₂ at 2.6 Å, Sb at 2.9 Å", "ScAlN₂ ends, before relaxing and in one cell of its face, in Sc₂N₂, Al₂N₂ at 1.7 Å", "ScAlN₂'s indices are on its ordered cell's axes, and its (100) is the (11-20) face of its parent wurtzite"], "other_endings": ["in the same DFT with ScAlN₂ ending in Al₂N₂, Sc₂N₂ at 1.7 Å, which ranks 0.36 J/m² behind: valence offset −2.10 eV, conduction offset +1.50 eV, dipole +0.21 eV and work of separation 0.66 J/m², with a bare ionisation energy of 6.83 eV for ScAlN₂ and N–Sb nearest across (its joined cell's furthest atom, of S, moved 1.15 Å; less sure, for states deep in a bare slab's gap)"], "bonding": "shortest distance across 2.12 Å (N–Sb, the film's atom first); contacts within 1.17 times their covalent radii and 0.7 Å of both atoms' shortest: N–Sb 2.2 per nm² at 2.12–2.14 Å, Sc–S 4.4 per nm² at 2.66–2.94 Å, Sc–As 2.2 per nm² at 2.69–2.73 Å, Sc–Sb 3.3 per nm² at 3.36–3.53 Å", "structure": {"cell_A": [[-7.887, 0.0, 0.0], [-1.972, -11.437, 0.0], [0.0, 0.0, 60.48]], "symbols": "Sb S As Sb S S Sb As S Sb Sb S As Sb S S Sb As S Sb Sb S As Sb S S Sb As S Sb Sb S As Sb S S Sb As S Sb Sb S As Sb S S Sb As S Sb Sb S As Sb S S Sb As S Sb Sb S As Sb S S Sb As S Sb Sb S As Sb S S Sb As S Sb Sb S As Sb S S Sb As S Sb Sb S As Sb S S Sb As S Sb Al Al N N Sc Sc N N Al Al N N Sc Sc N N Al Al N N Sc Sc N N Al Al N N Sc Sc N N Al Al N N Sc Sc N N Al Al N N Sc Sc N N Al Al N N Sc Sc N N Al Al N N Sc Sc N N Al Al N N Sc Sc N N Al Al N N Sc Sc N N Al Al N N Sc Sc N N Al Al N N Sc Sc N N Al Al N N Sc Sc N N Al Al N N Sc Sc N N Al Al N N Sc Sc N N Al Al N N Sc Sc N N Al Al N N Sc Sc N N Al Al N N Sc Sc N N", "substrate_atoms": 100, "positions_from_the_learned_potential_A": [[-3.95, -8.2, 7.77], [-5.92, -11.09, 7.95], [-5.92, -6.39, 7.97], [-5.91, -1.64, 7.97], [-3.94, -3.49, 8.21], [-3.94, -8.93, 10.13], [-5.92, -10.78, 10.36], [-5.92, -6.03, 10.37], [-5.91, -1.34, 10.39], [-3.95, -4.21, 10.59], [-5.92, -8.1, 13.15], [-3.94, -11.0, 13.39], [-3.94, -6.28, 13.4], [-3.94, -1.57, 13.4], [-5.92, -3.41, 13.66], [-5.92, -8.81, 15.55], [-3.94, -10.66, 15.81], [-3.94, -5.95, 15.81], [-3.94, -1.23, 15.82], [-5.92, -4.12, 16.06], [-3.94, -7.99, 18.58], [-5.92, -10.88, 18.82], [-5.92, -6.17, 18.83], [-5.92, -1.45, 18.84], [-3.94, -3.3, 19.1], [-3.94, -8.7, 20.98], [-5.92, -10.55, 21.24], [-5.92, -5.83, 21.25], [-5.92, -1.12, 21.26], [-3.94, -4.01, 21.5], [-5.92, -7.88, 24.01], [-3.94, -10.77, 24.25], [-3.94, -6.05, 24.27], [-3.94, -1.34, 24.27], [-5.92, -3.19, 24.53], [-5.92, -8.59, 26.41], [-3.94, -10.43, 26.67], [-3.94, -5.72, 26.68], [-3.94, -1.0, 26.69], [-5.92, -3.9, 26.93], [-3.96, -7.86, 29.52], [-5.9, -10.8, 29.55], [-5.9, -6.01, 29.83], [-5.89, -1.6, 29.44], [-3.96, -3.24, 29.8], [-3.88, -8.62, 31.91], [-6.0, -10.72, 31.95], [-5.9, -5.68, 32.22], [-5.88, -1.06, 31.94], [-3.9, -3.86, 32.76], [-7.89, -8.2, 7.77], [-1.97, -11.09, 7.95], [-1.98, -6.39, 7.97], [-1.97, -1.64, 7.97], [-7.89, -3.49, 8.21], [-7.89, -8.93, 10.13], [-1.97, -10.78, 10.36], [-1.98, -6.03, 10.37], [-1.97, -1.34, 10.39], [-7.89, -4.21, 10.59], [-1.97, -8.1, 13.15], [-7.89, -11.0, 13.39], [-7.89, -6.28, 13.4], [-7.89, -1.57, 13.4], [-1.97, -3.41, 13.66], [-1.97, -8.81, 15.55], [-7.89, -10.66, 15.81], [-7.89, -5.95, 15.81], [-7.89, -1.23, 15.82], [-1.97, -4.12, 16.06], [-7.89, -7.99, 18.58], [-1.97, -10.88, 18.82], [-1.97, -6.17, 18.83], [-1.97, -1.45, 18.84], [-7.89, -3.3, 19.1], [-7.89, -8.7, 20.98], [-1.97, -10.55, 21.24], [-1.97, -5.83, 21.25], [-1.97, -1.12, 21.26], [-7.89, -4.01, 21.5], [-1.97, -7.88, 24.01], [-7.89, -10.77, 24.25], [-7.89, -6.05, 24.27], [-7.89, -1.34, 24.27], [-1.97, -3.19, 24.53], [-1.97, -8.59, 26.41], [-7.89, -10.43, 26.67], [-7.89, -5.72, 26.68], [-7.89, -1.0, 26.69], [-1.97, -3.9, 26.93], [-7.87, -7.86, 29.56], [-2.01, -10.77, 29.61], [-1.96, -6.02, 29.7], [-1.96, -1.59, 29.54], [-7.85, -3.23, 29.75], [-7.98, -8.68, 31.95], [-2.08, -10.53, 31.99], [-1.93, -5.59, 32.05], [-2.01, -1.1, 32.08], [-7.82, -3.87, 32.65], [-2.61, -10.75, 52.4], [-3.4, -0.29, 52.4], [-9.25, -9.51, 52.71], [-4.32, -10.31, 52.69], [-8.0, -9.77, 51.13], [-4.81, -9.15, 51.13], [-0.1, -0.46, 51.04], [-3.32, -7.58, 51.04], [-2.5, -10.94, 49.4], [-3.62, -0.22, 49.4], [-9.22, -9.45, 49.46], [-4.27, -10.28, 49.45], [-8.02, -9.73, 47.8], [-4.78, -9.17, 47.8], [-7.95, -0.44, 47.8], [-3.32, -7.55, 47.8], [-2.49, -10.94, 46.15], [-3.63, -0.21, 46.15], [-9.23, -9.44, 46.15], [-4.27, -10.3, 46.15], [-8.02, -9.73, 44.51], [-4.78, -9.17, 44.51], [-7.95, -0.44, 44.51], [-3.32, -7.55, 44.51], [-2.49, -10.94, 42.87], [-3.63, -0.21, 42.87], [-9.23, -9.44, 42.87], [-4.27, -10.3, 42.87], [-8.02, -9.73, 41.23], [-4.78, -9.17, 41.23], [-7.95, -0.44, 41.23], [-3.32, -7.55, 41.23], [-2.49, -10.94, 39.59], [-3.63, -0.21, 39.59], [-9.23, -9.44, 39.59], [-4.27, -10.3, 39.59], [-8.01, -9.79, 37.95], [-4.8, -9.19, 37.93], [-7.95, -0.46, 37.99], [-3.36, -7.59, 38.03], [-2.42, -10.99, 36.33], [-3.63, -0.18, 36.3], [-9.17, -9.47, 36.23], [-4.2, -10.33, 36.26], [-7.82, -9.47, 34.64], [-4.63, -9.16, 34.63], [-7.91, -0.71, 34.93], [-3.39, -7.48, 34.97], [-7.21, -6.93, 52.4], [-2.08, -7.91, 52.4], [-5.96, -5.7, 52.71], [-8.92, -6.5, 52.69], [-4.72, -5.95, 51.13], [-1.52, -5.33, 51.13], [-6.67, -8.09, 51.04], [-7.92, -3.77, 51.04], [-7.1, -7.13, 49.4], [-2.3, -7.84, 49.4], [-5.94, -5.64, 49.46], [-8.87, -6.47, 49.45], [-4.74, -5.92, 47.8], [-1.49, -5.35, 47.8], [-6.64, -8.06, 47.8], [-7.92, -3.74, 47.8], [-7.09, -7.13, 46.15], [-2.32, -7.83, 46.15], [-5.95, -5.63, 46.15], [-8.87, -6.49, 46.15], [-4.74, -5.92, 44.51], [-1.49, -5.35, 44.51], [-6.64, -8.06, 44.51], [-7.92, -3.74, 44.51], [-7.09, -7.13, 42.87], [-2.32, -7.83, 42.87], [-5.95, -5.63, 42.87], [-8.87, -6.49, 42.87], [-4.74, -5.92, 41.23], [-1.49, -5.35, 41.23], [-6.64, -8.06, 41.23], [-7.92, -3.74, 41.23], [-7.09, -7.13, 39.59], [-2.32, -7.83, 39.59], [-5.95, -5.63, 39.59], [-8.87, -6.49, 39.59], [-4.73, -5.92, 37.95], [-1.49, -5.33, 37.96], [-6.66, -8.12, 38.04], [-7.95, -3.7, 37.95], [-7.1, -7.15, 36.47], [-2.33, -7.92, 36.45], [-6.03, -5.61, 36.37], [-8.89, -6.57, 36.37], [-5.0, -6.26, 34.73], [-1.88, -5.72, 34.73], [-6.34, -8.09, 35.0], [-8.28, -3.99, 34.76], [-3.92, -3.12, 52.4], [-6.68, -4.1, 52.4], [-2.67, -1.89, 52.71], [-5.63, -2.68, 52.69], [-1.43, -2.14, 51.13], [-6.12, -1.52, 51.13], [-3.39, -4.27, 51.04], [-6.61, -11.39, 51.04], [-3.81, -3.32, 49.4], [-6.9, -4.03, 49.4], [-2.65, -1.83, 49.46], [-5.59, -2.66, 49.45], [-1.45, -2.11, 47.8], [-6.09, -1.54, 47.8], [-3.35, -4.25, 47.8], [-6.61, -11.37, 47.8], [-3.81, -3.32, 46.15], [-6.92, -4.02, 46.15], [-2.66, -1.81, 46.15], [-5.59, -2.67, 46.15], [-1.45, -2.11, 44.51], [-6.09, -1.54, 44.51], [-3.35, -4.25, 44.51], [-6.61, -11.37, 44.51], [-3.81, -3.32, 42.87], [-6.92, -4.02, 42.87], [-2.66, -1.81, 42.87], [-5.59, -2.67, 42.87], [-1.45, -2.11, 41.23], [-6.09, -1.54, 41.23], [-3.35, -4.25, 41.23], [-6.61, -11.37, 41.23], [-3.81, -3.32, 39.59], [-6.92, -4.02, 39.59], [-2.66, -1.81, 39.59], [-5.59, -2.67, 39.59], [-1.5, -2.09, 37.89], [-6.12, -1.58, 37.9], [-3.38, -4.25, 37.92], [-6.6, -11.4, 37.95], [-3.91, -3.36, 36.26], [-7.01, -4.03, 36.26], [-2.75, -1.86, 36.16], [-5.67, -2.68, 36.15], [-1.43, -2.06, 34.59], [-6.03, -1.33, 34.59], [-3.6, -4.52, 34.76], [-6.73, -11.16, 34.84]], "relaxed_positions_A": [[-3.95, -8.2, 7.77], [-5.92, -11.09, 7.95], [-5.92, -6.39, 7.97], [-5.91, -1.64, 7.97], [-3.94, -3.49, 8.21], [-3.94, -8.93, 10.13], [-5.92, -10.78, 10.36], [-5.92, -6.03, 10.37], [-5.91, -1.34, 10.39], [-3.95, -4.21, 10.59], [-5.92, -8.1, 13.15], [-3.94, -11.0, 13.39], [-3.94, -6.28, 13.4], [-3.94, -1.57, 13.4], [-5.92, -3.41, 13.66], [-5.92, -8.81, 15.55], [-3.94, -10.66, 15.81], [-3.94, -5.95, 15.81], [-3.94, -1.23, 15.82], [-5.92, -4.12, 16.06], [-3.94, -7.99, 18.58], [-5.92, -10.88, 18.82], [-5.92, -6.17, 18.83], [-5.92, -1.45, 18.84], [-3.94, -3.3, 19.1], [-3.94, -8.7, 20.98], [-5.92, -10.55, 21.24], [-5.92, -5.83, 21.25], [-5.92, -1.12, 21.26], [-3.94, -4.01, 21.5], [-5.92, -7.88, 24.01], [-3.94, -10.77, 24.25], [-3.94, -6.05, 24.27], [-3.94, -1.34, 24.27], [-5.92, -3.19, 24.53], [-5.92, -8.59, 26.41], [-3.94, -10.43, 26.67], [-3.94, -5.72, 26.68], [-3.94, -1.0, 26.69], [-5.92, -3.9, 26.93], [-3.94, -7.82, 29.52], [-5.89, -10.73, 29.58], [-5.89, -5.96, 29.83], [-5.88, -1.53, 29.49], [-3.94, -3.18, 29.84], [-3.87, -8.52, 31.9], [-6.0, -10.67, 31.98], [-5.91, -5.7, 32.24], [-5.87, -0.99, 31.98], [-3.89, -3.88, 32.82], [-7.89, -8.2, 7.77], [-1.97, -11.09, 7.95], [-1.98, -6.39, 7.97], [-1.97, -1.64, 7.97], [-7.89, -3.49, 8.21], [-7.89, -8.93, 10.13], [-1.97, -10.78, 10.36], [-1.98, -6.03, 10.37], [-1.97, -1.34, 10.39], [-7.89, -4.21, 10.59], [-1.97, -8.1, 13.15], [-7.89, -11.0, 13.39], [-7.89, -6.28, 13.4], [-7.89, -1.57, 13.4], [-1.97, -3.41, 13.66], [-1.97, -8.81, 15.55], [-7.89, -10.66, 15.81], [-7.89, -5.95, 15.81], [-7.89, -1.23, 15.82], [-1.97, -4.12, 16.06], [-7.89, -7.99, 18.58], [-1.97, -10.88, 18.82], [-1.97, -6.17, 18.83], [-1.97, -1.45, 18.84], [-7.89, -3.3, 19.1], [-7.89, -8.7, 20.98], [-1.97, -10.55, 21.24], [-1.97, -5.83, 21.25], [-1.97, -1.12, 21.26], [-7.89, -4.01, 21.5], [-1.97, -7.88, 24.01], [-7.89, -10.77, 24.25], [-7.89, -6.05, 24.27], [-7.89, -1.34, 24.27], [-1.97, -3.19, 24.53], [-1.97, -8.59, 26.41], [-7.89, -10.43, 26.67], [-7.89, -5.72, 26.68], [-7.89, -1.0, 26.69], [-1.97, -3.9, 26.93], [-7.86, -7.81, 29.57], [-2.0, -10.71, 29.63], [-1.94, -5.96, 29.7], [-1.95, -1.52, 29.6], [-7.85, -3.16, 29.79], [-7.95, -8.58, 31.96], [-2.07, -10.41, 32.0], [-1.93, -5.6, 32.06], [-1.99, -1.03, 32.13], [-7.81, -3.87, 32.7], [-2.62, -10.76, 52.42], [-3.41, -0.3, 52.42], [-9.26, -9.53, 52.73], [-4.33, -10.32, 52.72], [-8.01, -9.78, 51.16], [-4.82, -9.16, 51.15], [-0.11, -0.48, 51.06], [-3.33, -7.6, 51.07], [-2.51, -10.96, 49.43], [-3.63, -0.23, 49.43], [-9.23, -9.47, 49.48], [-4.29, -10.3, 49.48], [-8.03, -9.75, 47.82], [-4.79, -9.18, 47.82], [-7.96, -0.45, 47.82], [-3.34, -7.57, 47.82], [-2.51, -10.96, 46.18], [-3.64, -0.23, 46.18], [-9.25, -9.45, 46.18], [-4.28, -10.32, 46.18], [-8.03, -9.75, 44.54], [-4.79, -9.18, 44.54], [-7.96, -0.45, 44.54], [-3.34, -7.57, 44.54], [-2.51, -10.96, 42.9], [-3.64, -0.23, 42.9], [-9.25, -9.45, 42.9], [-4.28, -10.32, 42.9], [-8.03, -9.75, 41.25], [-4.79, -9.18, 41.25], [-7.96, -0.45, 41.25], [-3.34, -7.57, 41.25], [-2.51, -10.96, 39.61], [-3.64, -0.23, 39.61], [-9.25, -9.45, 39.61], [-4.28, -10.32, 39.61], [-8.03, -9.81, 37.97], [-4.81, -9.22, 37.95], [-7.96, -0.48, 38.02], [-3.38, -7.62, 38.05], [-2.43, -11.02, 36.36], [-3.65, -0.21, 36.33], [-9.19, -9.49, 36.27], [-4.21, -10.36, 36.28], [-7.84, -9.51, 34.68], [-4.64, -9.18, 34.66], [-7.92, -0.76, 34.98], [-3.4, -7.51, 35.0], [-7.22, -6.95, 52.42], [-2.09, -7.93, 52.42], [-5.97, -5.72, 52.73], [-8.93, -6.51, 52.72], [-4.73, -5.97, 51.16], [-1.53, -5.35, 51.15], [-6.69, -8.1, 51.06], [-7.93, -3.78, 51.07], [-7.11, -7.14, 49.43], [-2.32, -7.86, 49.43], [-5.95, -5.65, 49.48], [-8.89, -6.49, 49.48], [-4.75, -5.93, 47.82], [-1.51, -5.37, 47.82], [-6.65, -8.08, 47.82], [-7.94, -3.76, 47.82], [-7.11, -7.15, 46.18], [-2.33, -7.85, 46.18], [-5.96, -5.64, 46.18], [-8.88, -6.5, 46.18], [-4.75, -5.93, 44.54], [-1.51, -5.37, 44.54], [-6.65, -8.08, 44.54], [-7.94, -3.76, 44.54], [-7.11, -7.15, 42.9], [-2.33, -7.85, 42.9], [-5.96, -5.64, 42.9], [-8.88, -6.5, 42.9], [-4.75, -5.93, 41.25], [-1.51, -5.37, 41.25], [-6.65, -8.08, 41.25], [-7.94, -3.76, 41.25], [-7.11, -7.15, 39.61], [-2.33, -7.85, 39.61], [-5.96, -5.64, 39.61], [-8.88, -6.5, 39.61], [-4.75, -5.95, 37.98], [-1.51, -5.36, 37.98], [-6.67, -8.14, 38.07], [-7.97, -3.73, 37.97], [-7.11, -7.18, 36.49], [-2.34, -7.94, 36.48], [-6.04, -5.64, 36.39], [-8.9, -6.59, 36.39], [-5.0, -6.28, 34.75], [-1.87, -5.74, 34.74], [-6.35, -8.14, 35.03], [-8.28, -4.02, 34.79], [-3.94, -3.14, 52.42], [-6.69, -4.11, 52.42], [-2.69, -1.9, 52.73], [-5.64, -2.7, 52.72], [-1.44, -2.16, 51.16], [-6.14, -1.54, 51.15], [-3.4, -4.29, 51.06], [-6.62, -11.41, 51.07], [-3.83, -3.33, 49.43], [-6.92, -4.04, 49.43], [-2.66, -1.84, 49.48], [-5.6, -2.67, 49.48], [-1.46, -2.12, 47.82], [-6.11, -1.56, 47.82], [-3.36, -4.27, 47.82], [-6.62, -11.38, 47.82], [-3.82, -3.33, 46.18], [-6.93, -4.04, 46.18], [-2.67, -1.83, 46.18], [-5.6, -2.69, 46.18], [-1.46, -2.12, 44.54], [-6.11, -1.56, 44.54], [-3.36, -4.27, 44.54], [-6.62, -11.38, 44.54], [-3.82, -3.33, 42.9], [-6.93, -4.04, 42.9], [-2.67, -1.83, 42.9], [-5.6, -2.69, 42.9], [-1.46, -2.12, 41.25], [-6.11, -1.56, 41.25], [-3.36, -4.27, 41.25], [-6.62, -11.38, 41.25], [-3.82, -3.33, 39.61], [-6.93, -4.04, 39.61], [-2.67, -1.83, 39.61], [-5.6, -2.69, 39.61], [-1.51, -2.11, 37.91], [-6.13, -1.61, 37.92], [-3.39, -4.28, 37.95], [-6.61, -11.43, 37.98], [-3.91, -3.38, 36.3], [-7.02, -4.05, 36.29], [-2.75, -1.89, 36.19], [-5.67, -2.7, 36.18], [-1.45, -2.09, 34.6], [-6.05, -1.38, 34.6], [-3.6, -4.55, 34.81], [-6.77, -11.21, 34.89]], "largest_force_eV_per_A": 0.017}, "notes_on_the_results": {"warnings": ["Alone, the slab of ScAlN₂ has states deep in its gap, as a face that isn't fully reconstructed does. Its bare levels, the dipole and the work may therefore be far from a real surface's, and so may the line-up where the crystals hardly bond."]}, "run_times": ["structure search with the learned potential PET-MAD and D3 (244 atoms): 662 s on 16 vCPUs (AMD EPYC).", "r²SCAN+rVV10 potentials and edges of a bulk crystal in our DFT code, 2 runs (8 to 10 atoms): 4 to 7 s each on 16 vCPUs (AMD EPYC).", "HSE06 band edges of a bulk crystal in our DFT code, 2 runs (8 to 10 atoms): 5 to 13 s each on 16 vCPUs (AMD EPYC).", "r²SCAN+rVV10 relaxation of a slab in our DFT code, 5 runs (100 to 244 atoms): 80 to 1,438 s each on 16 vCPUs (AMD EPYC, Intel Xeon).", "r²SCAN+rVV10 single point of a slab in our DFT code, 5 runs (100 to 244 atoms): 51 to 1,071 s each on 16 vCPUs (AMD EPYC, Intel Xeon)."]}